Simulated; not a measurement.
{"reaction": "Ga(CH3O)2(CH3) + CH3OH → Ga(CH3O)3 + CH4", "what": "Protolysis in the gas: the CH3O of CH3OH takes the place of CH3 on Ga, and that leaves with its H.", "about": "One reaction of two uncharged molecules in the gas. The first is a precursor for atomic layer or chemical vapour deposition, a fragment of one or the product of its earlier exchanges, and the other a co-reactant, etchant, by-product or radical that it may meet. Such reactions run where doses overlap, and are only analogues of those on a surface. The reaction was listed by rule, so the same pair may react faster in another way, and its molecules may never have been made. Each is taken as a monomer, though some, such as BH3 and many of Al's, dimerise. Formulas show which atoms are joined, and no multiple bonds.", "method": {"program": "PySCF 2.15.1, in Gaussian basis sets with density fitting. Elements beyond Kr have scalar-relativistic core potentials, and lighter ones no relativity.", "search": "The learned potential OrbMol-v2 searched each molecule's shapes, conformers and spins. It sought the path from random guesses with the bonds half made, and by drawing the free molecules together, and followed each saddle down on both sides. Isomers of one complex are taken to interconvert freely.", "structures": "The lowest few forms of each molecule and the lowest path's saddles were relaxed in ωB97X-D3(BJ), in def2-TZVP with def2-SVP on C and H. So were that path's intermediates, and the reactants' complex and the deepest one where the potential binds them by over 34 kJ/mol, in one whole spin. That functional also gave the harmonic vibrations (by finite differences), the dipoles, the Mayer bond orders and the Hirshfeld charges, whose free atoms are spherical, spin-restricted Hartree–Fock ones.", "energies": "Single points on those structures in def2-TZVPD, with no counterpoise correction. ωB97M-V is the main method, and each molecule has the spin that is lowest in it. Open shells are unrestricted, and so is a singlet saddle, pair's complex or molecule with a partly filled d shell, where ωB97X-D3(BJ) finds that lower. Those states were tested for stability only in that functional, from which the others start. The d⁰ molecules of Cr, Ru and Os were tested too, unless a doubt says otherwise, but are taken as open shells only where all four functionals prefer that by 8 kJ/mol or more, since exact exchange favours it. Other singlet molecules are restricted and untested. r²SCAN has no exact exchange, and usually puts barriers too low. Spin–orbit coupling is left out, but for the levels of free O, OH and halogen atoms, which are from separate first-order PBE0 runs in our DFT code.", "CCSD(T)": "On restricted Hartree–Fock orbitals with a frozen core, in def2-TZVPP, plus MP2's change on going to def2-QZVPP. It isn't extrapolated to a complete basis. Transition metals' outer s and p shells, and the d shells of Ga to Br and In to I, are correlated in these valence bases with no counterpoise correction, which overbinds their saddles and complexes (by up to 26 kJ/mol, or 39%, in a few tests in MP2).", "thermal_terms": "Ideal gases at 1 bar, of rigid rotors with unscaled harmonic vibrations, each in one conformer. The entropy of modes under about 100 cm⁻¹ is damped by Grimme's formula. All the methods share these terms.", "rates": "Transition-state theory from the free reactants over each saddle, with Eckart's tunnelling. That is in series with their meeting, as hard spheres 5 Å across, and with the products' parting, by detailed balance with such a meeting (or for a single product, with its falling apart at kT/h). They're forward rates, in the limit of high pressure, with any complex in a steady state. An error of 10 kJ/mol changes one eightfold at 300 °C. The shared entropies' error can be tenfold too, and isn't in the spread."}, "known_errors": ["Against measurements on small molecules, ωB97M-V missed three of our five marks. Its reaction enthalpies are off by 7 kJ/mol on average (8%) in 27 cases with no transition metal, which passed, and by 20 (24%) in 14 with one, which missed. Its 16 rates of abstraction are off threefold on average, which passed. Its 12 other rates are off twentyfold, and their changes between like cases by 106%, which missed. The worst are its only two of transition metals: Ti(NMe2)4 with NH3 is ten million times too slow, for no known reason, and Fe(CO)4 with H2, which changes spin, 20,000 times too fast. Its 20 activation energies are off by 7 kJ/mol (42%), which missed. In that order CCSD(T), which lacks that Ti case, is off by 6%, 16%, elevenfold, eightfold and 21%. Four more cases have no calculated rate. Nearly all the rates are of silanes and germanes, and none is of Mo, W, Ru, Rh or Ir, nor of an exchange between centres, a silylation, an addition to an oxo or a transfer of O.", "In 47 random cases with a rate, most of them small, a separate search from other random starts gave one over ten times higher in 1 (2%), by 300,000 times, and over ten times lower in 2.", "DFT refines only the potential's lowest saddle for a stage, unless that fails. "], "molecules": {"Ga(CH3O)2(CH3)": {"spin": "singlet", "reacting_bonds": ["Ga–C 1.94 Å, order 1.11"], "charges_e": ["Ga +0.62"], "dipole_D": 1.97, "symmetry_number": 1}, "CH3OH": {"spin": "singlet", "reacting_bonds": ["H–O 0.96 Å, order 0.98"], "dipole_D": 1.78, "symmetry_number": 1}, "Ga(CH3O)3": {"spin": "singlet", "reacting_bonds": ["Ga–O 1.77 Å, order 1.11"], "charges_e": ["Ga +0.69"], "dipole_D": 0.0, "symmetry_number": 3}, "CH4": {"spin": "singlet", "reacting_bonds": ["H–C 1.10 Å, order 1.00"], "dipole_D": 0.0, "symmetry_number": 12}}, "reaction_enthalpy_at_298_K_kJ_mol": {"ωB97M-V": -49.0, "PW6B95-D3(BJ)": -51.7, "PBE0-D3(BJ)": -45.7, "r²SCAN-D4": -54.8, "CCSD(T)": -52.7, "range": "9.1 kJ/mol, 18% of their mean size", "signs": "agree"}, "of_which_zero_point_kJ_mol": -2.2, "reaction_entropy_at_298_K_J_mol_K": -25.4, "ωB97M-V_reaction_free_energy_at_1_bar_kJ_mol": {"100 °C": -39.0, "200 °C": -35.7, "300 °C": -32.2, "400 °C": -28.5}, "paths": [{"whole_spin": "singlet", "tries": 208, "path": "The lowest found. A lower one may exist.", "stages": [{"saddle_between": "the reactants' complex and the products' complex, by descents on the potential, whose saddle is like this one", "imaginary_mode_cm-1": "1428i", "enthalpy_over_the_free_reactants_at_298_K_kJ_mol": {"ωB97M-V": 66.7, "PW6B95-D3(BJ)": 70.0, "PBE0-D3(BJ)": 58.9, "r²SCAN-D4": 47.1, "CCSD(T)": 66.0, "range": "22.9 kJ/mol, 37% of their mean size", "signs": "agree"}, "of_which_zero_point_kJ_mol": -7.2, "entropy_at_298_K_J_mol_K": -164.5, "parting": ["Ga–C 2.19 Å, order 0.60", "H–O 1.25 Å, order 0.41"], "forming": ["Ga–O 1.94 Å, order 0.61", "H–C 1.42 Å, order 0.44"], "other_bonds_between_the_two": ["Ga–H 1.85 Å, order 0.14"], "charge_on_the_first_reactants_atoms_e": 0.01, "structure_Å": "Ga 0.00 0.00 0.00; C 1.27 -0.15 -1.77; H 1.03 0.93 -1.84; H 2.36 -0.20 -1.67; H 0.96 -0.57 -2.74; C 0.35 1.87 2.03; H 0.76 1.91 3.05; H 0.64 2.80 1.51; H -0.75 1.85 2.10; O 0.88 0.73 1.37; C -2.38 -0.11 -1.41; H -3.39 0.32 -1.46; H -2.48 -1.20 -1.23; H -1.91 0.02 -2.40; O -1.66 0.54 -0.38; C 1.13 -2.53 0.91; H 0.56 -2.61 1.85; H 1.40 -3.55 0.58; H 2.05 -1.96 1.11; O 0.32 -1.91 -0.09; H 0.92 -1.27 -0.98"}], "lowest_complexes_found": [{"what": "the reactants' complex", "enthalpy_over_the_free_reactants_at_298_K_kJ_mol": {"ωB97M-V": -67.3, "PW6B95-D3(BJ)": -60.8, "PBE0-D3(BJ)": -63.2, "r²SCAN-D4": -68.0, "range": "7.2 kJ/mol, 11% of their mean size", "signs": "agree"}, "entropy_at_298_K_J_mol_K": -157.6, "parting": ["Ga–C 1.95 Å, order 1.09", "H–O 0.98 Å, order 0.91"], "forming": ["Ga–O 2.11 Å, order 0.38", "H–C 3.72 Å, order 0.00"], "charge_on_the_first_reactants_atoms_e": -0.2}]}], "rates": {"°C": [100, 200, 300, 400], "log10_rate_constant_cm3_per_molecule_and_s": {"ωB97M-V": [-23.7, -21.9, -20.7, -19.7], "PW6B95-D3(BJ)": [-24.2, -22.3, -21.0, -20.0], "PBE0-D3(BJ)": [-22.6, -21.1, -20.0, -19.1], "r²SCAN-D4": [-21.0, -19.8, -18.9, -18.2], "CCSD(T)": [-23.6, -21.8, -20.6, -19.7], "range": [3.2, 2.5, 2.1, 1.8]}, "ωB97M-V_log10_chance_per_collision": [-14.4, -12.6, -11.4, -10.5], "ωB97M-V_limited_at_300_°C_by": "a saddle", "ωB97M-V_tunnelling_factor_at_the_highest_saddle": [4.9, 2.5, 1.8, 1.5]}, "run_times": ["search over shapes, conformers and spins, with the learned potential OrbMol-v2, 4 runs (5 to 16 atoms): 9 to 56 s each on 4 vCPUs (AMD EPYC, Intel Xeon).", "ωB97X-D3(BJ) relaxations and vibrations, and single points in four functionals, in PySCF, 2 runs (15 to 16 atoms): 314 to 510 s each on 8 vCPUs (AMD EPYC).", "ωB97X-D3(BJ) relaxations and vibrations, and single points in four functionals, in PySCF, 2 runs (5 to 6 atoms): 15 to 31 s each on 4 vCPUs (AMD EPYC).", "search for a reaction's path, with the learned potential OrbMol-v2, 2 runs (21 atoms): 667 to 724 s each on 16 vCPUs (AMD EPYC).", "ωB97X-D3(BJ) saddle search and vibrations, and single points in four functionals, in PySCF (21 atoms): 953 s on 8 vCPUs (AMD EPYC).", "ωB97X-D3(BJ) relaxation of a complex, its vibrations, and single points in four functionals, in PySCF (21 atoms): 1,690 s on 8 vCPUs (AMD EPYC).", "CCSD(T) in a triple-zeta basis, and MP2 in that and a quadruple-zeta one, in PySCF (21 atoms): 3,387 s on 32 vCPUs (AMD EPYC).", "CCSD(T) in a triple-zeta basis, and MP2 in that and a quadruple-zeta one, in PySCF, 2 runs (15 to 16 atoms): 2,042 to 3,543 s each on 16 vCPUs (AMD EPYC, Intel Xeon).", "CCSD(T) in a triple-zeta basis, and MP2 in that and a quadruple-zeta one, in PySCF, 2 runs (5 to 6 atoms): 7 to 21 s each on 4 vCPUs (AMD EPYC)."]}